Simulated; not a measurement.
{"material": "P-3m1 La₂O₃(0001) on I4/mmm Ba₂HfS₄(001)", "family": "junctions of semiconductors and insulators", "design": {"substrate": "Ba2HfS4", "film": "La2O3", "fit": 1}, "method": "One abrupt interface between two stoichiometric slabs in vacuum, at 0 K, with the film strained to the substrate. Indices are on the axes of each space group's standard setting. Each crystal was relaxed beforehand in r²SCAN+rVV10 in VASP. The learned potential PET-MAD ranked its faces and endings, and with D3 chose the arrangement, and but for magnetic metals and some other magnets set the film's thinning and inner displacements and each slab's far face, which DFT holds as they are. r²SCAN+rVV10 in our DFT code (PAW, 480 eV, dipole correction) relaxed up to 6 Å on each side of the interface, and the same atoms of each slab alone, for up to three pairs of endings. The values are those of the pair with the highest work of separation less the cost of its two cuts, which is the potential's less what the bare slabs gain in DFT. Band edges are those of the unstrained bulk crystals in HSE06, plus any spin–orbit shift from r²SCAN in VASP, lined up by the atoms' potentials in each slab's middle, and followed to the interface along any field there.", "check_against_measurements": {"summary": "The valence offsets were compared with published measurements on 103 pairs, whatever face was measured, and the conduction offsets on 40, many of them derived from measured gaps. They were 0.91 and 0.93 eV off (root mean square). Half of the valence offsets were within 0.38 eV, but 19 missed by over 1 eV, and the worst by 3.9 eV. Sorted afterwards, those with a face that is said to be made neutral by a partly filled plane, or with a warning of a field, did no better than predicting no change, and those with a gap of over 6 eV were about 1.2 eV off. The work and the dipole are unchecked. About a fifth of the library was added after this comparison: most of its magnets, ordered alloys and semimetals, every crystal of over 24 atoms, and those with Pr, Nd or a noble gas.", "properties": {"valence offset": {"bar": "missed, with a mean error in a change of 0.92 eV, against a bar of 0.35 and 1.76 for predicting no change", "least_change_taken_as_resolved": "0.95 eV"}, "conduction offset": {"bar": "missed, with a mean error in a change of 0.70 eV, against a bar of 0.35 and 1.42 for predicting no change", "least_change_taken_as_resolved": "0.95 eV"}}}, "known_limit": "Our DFT code often warns that a k-mesh, which is shifted off Γ, lacks the crystal's symmetry. For 107 bulk crystals with that warning, the HSE06 gaps were within 0.1 eV of VASP's. Its effect on the slabs is untested.", "warnings": ["Nothing tests how far the two crystals would react in time, or whether this interface could be grown. Other faces, endings or oxygen contents can give very different values."], "substrate": {"formula": "Ba2HfS4", "space_group": "I4/mmm", "lattice_lengths_A": [4.922, 4.922, 15.737], "face": "(001)", "cells_in_the_ending": 1, "outer_planes_before_relaxing": "S, Ba at 0.3 Å, HfS₂ at 2.6 Å", "on_the_relaxed_bare_face": "each element's outermost atom lies at a depth of 0.0 Å for S, 0.4 Å for Ba and 2.5 Å for Hf", "hse06_gap_eV": 1.62, "r2scan_rvv10_gap_without_spin_orbit_coupling_eV": 1.15, "spin_orbit_coupling_included": true, "bare_ionisation_energy_eV": 4.9, "bare_electron_affinity_eV": 3.27}, "film": {"formula": "La2O3", "space_group": "P-3m1", "lattice_lengths_A": [3.924, 3.924, 6.077], "face": "(0001)", "cells_in_the_ending": 1, "outer_planes_before_relaxing": "O, La at 0.7 Å, O at 2.1 Å", "on_the_relaxed_bare_face": "each element's outermost atom lies at a depth of 0.0 Å for O and 0.6 Å for La", "note": "The lattice lengths are the unstrained crystal's, and the bare levels the strained film's.", "hse06_gap_eV": 5.27, "r2scan_rvv10_gap_without_spin_orbit_coupling_eV": 4.18, "spin_orbit_coupling_included": true, "bare_ionisation_energy_eV": 6.3, "bare_electron_affinity_eV": 1.03}, "fit": "9 cells of La₂O₃(0001) on 5 of Ba₂HfS₄(001), with [1-100] along [1-10], in 121.1 Å² and 240 atoms; the film is strained by +2.4% and −1.5% in the plane and −0.4% along its normal", "values": {"valence_offset_eV": -1.11, "conduction_offset_eV": 2.54, "work_of_separation_J_per_m2": 0.72, "shortest_distance_across_A": 2.58, "interface_dipole_eV": 0.29, "alignment": "straddling (type I), with the lower conduction edge in Ba₂HfS₄ and the higher valence edge in Ba₂HfS₄"}, "standard_errors": {}, "definitions": {"valence_offset_eV": "The film's valence edge less the substrate's.", "conduction_offset_eV": "The film's conduction edge less the substrate's.", "work_of_separation_J_per_m2": "The energy to part the interface into two relaxed slabs, with the film still strained.", "shortest_distance_across_A": "The shortest distance between an atom of the substrate and one of the film.", "interface_dipole_eV": "How far joining raises the film's levels against the substrate's, from where a common vacuum level puts them."}, "search": ["the learned potential PET-MAD, with D3's dispersion, relaxed 32 placings, and has a work of separation of 0.85 J/m² for this one", "Ba₂HfS₄ ends, before relaxing and in one cell of its face, in S, Ba at 0.3 Å, HfS₂ at 2.6 Å", "La₂O₃ ends, before relaxing and in one cell of its face, in O, La at 0.7 Å, O at 2.1 Å"], "other_endings": [], "bonding": "shortest distance across 2.58 Å (O–Ba, the film's atom first); contacts within 1.17 times their covalent radii and 0.7 Å of both atoms' shortest: O–Ba 5.0 per nm² at 2.58–2.88 Å, La–S 5.0 per nm² at 3.09–3.58 Å", "structure": {"cell_A": [[4.922, 4.922, 0.0], [-14.766, 9.844, 0.0], [0.0, 0.0, 53.76]], "symbols": "S Ba Hf S S Ba S S Ba Hf S S Ba S S Ba Hf S S Ba S S Ba Hf S S Ba S S Ba Hf S S Ba S S Ba Hf S S Ba S S Ba Hf S S Ba S S Ba Hf S S Ba S S Ba Hf S S Ba S S Ba Hf S S Ba S S Ba Hf S S Ba S S Ba Hf S S Ba S S Ba Hf S S Ba S S Ba Hf S S Ba S S Ba Hf S S Ba S O La O La O O La O La O O La O La O O La O La O O La O La O O La O La O O La O La O O La O La O O La O La O O La O La O O La O La O O La O La O O La O La O O La O La O O La O La O O La O La O O La O La O O La O La O O La O La O O La O La O O La O La O O La O La O O La O La O O La O La O O La O La O O La O La O O La O La O", "substrate_atoms": 105, "positions_from_the_learned_potential_A": [[-9.85, 9.84, 7.08], [-7.38, 12.3, 7.5], [-9.84, 9.84, 9.6], [-12.3, 9.84, 9.64], [-9.84, 7.38, 9.64], [-7.38, 12.31, 11.87], [-9.84, 9.84, 12.19], [-7.38, 12.31, 14.95], [-9.84, 9.84, 15.27], [-7.38, 12.31, 17.5], [-9.84, 7.38, 17.5], [-12.31, 9.84, 17.5], [-9.84, 9.84, 19.74], [-7.38, 12.31, 20.06], [-9.84, 9.84, 22.82], [-7.38, 12.31, 23.14], [-9.85, 9.84, 25.38], [-7.4, 9.85, 25.4], [-9.84, 12.29, 25.39], [-7.45, 12.25, 27.7], [-9.77, 9.92, 28.13], [-4.93, 4.92, 7.08], [-2.46, 7.38, 7.5], [-4.92, 4.92, 9.6], [-2.46, 9.84, 9.64], [0.0, 7.38, 9.64], [-2.46, 7.38, 11.87], [-4.92, 4.92, 12.19], [-2.46, 7.38, 14.95], [-4.92, 4.92, 15.27], [-2.46, 7.38, 17.5], [-0.0, 7.38, 17.5], [-2.46, 9.84, 17.5], [-4.92, 4.92, 19.74], [-2.46, 7.38, 20.06], [-4.92, 4.92, 22.82], [-2.46, 7.38, 23.14], [-4.92, 4.92, 25.36], [-2.46, 4.91, 25.39], [-4.93, 7.37, 25.26], [-2.57, 7.45, 27.43], [-4.93, 5.0, 27.99], [-4.93, 9.84, 7.08], [-7.38, 7.38, 7.5], [-4.92, 9.84, 9.6], [-7.38, 9.84, 9.64], [-4.92, 7.38, 9.64], [-7.38, 7.38, 11.87], [-4.92, 9.84, 12.19], [-7.38, 7.38, 14.95], [-4.92, 9.84, 15.27], [-7.38, 7.38, 17.5], [-4.92, 7.38, 17.5], [-7.38, 9.84, 17.5], [-4.92, 9.84, 19.74], [-7.38, 7.38, 20.06], [-4.92, 9.84, 22.82], [-7.38, 7.38, 23.14], [-4.93, 9.84, 25.36], [-7.38, 4.93, 25.28], [-9.87, 7.39, 25.44], [-7.33, 7.3, 27.43], [-4.82, 9.7, 27.84], [-9.85, 14.76, 7.08], [-12.3, 12.3, 7.5], [-9.84, 14.76, 9.6], [2.46, 4.92, 9.64], [-9.84, 12.3, 9.64], [-12.31, 12.31, 11.87], [4.92, 4.92, 12.19], [2.46, 2.46, 14.95], [-9.84, 14.77, 15.27], [2.46, 2.46, 17.5], [-9.84, 12.31, 17.5], [2.46, 4.92, 17.5], [0.0, 0.0, 19.74], [2.46, 2.46, 20.06], [4.92, 4.92, 22.82], [2.46, 2.46, 23.14], [-9.85, 14.76, 25.36], [-12.3, 9.81, 25.44], [0.01, 2.47, 25.28], [2.37, 2.51, 27.43], [4.78, 5.01, 27.84], [-0.0, 4.92, 7.08], [-2.46, 2.46, 7.5], [0.0, 4.92, 9.6], [-2.46, 4.92, 9.64], [0.0, 2.46, 9.64], [-2.46, 2.46, 11.87], [-0.0, 4.92, 12.19], [-2.46, 2.46, 14.95], [-0.0, 4.92, 15.27], [-2.46, 2.46, 17.5], [-0.0, 2.46, 17.5], [-2.46, 4.92, 17.5], [0.0, 4.92, 19.74], [-2.46, 2.46, 20.06], [-0.0, 4.92, 22.82], [-2.46, 2.46, 23.14], [-0.0, 4.92, 25.36], [2.45, 4.91, 25.26], [-0.0, 7.38, 25.39], [-2.39, 2.35, 27.44], [0.07, 4.91, 27.99], [-1.29, 7.44, 46.68], [-3.51, 7.96, 46.06], [-2.88, 5.85, 44.53], [-1.2, 7.53, 43.04], [-3.41, 8.05, 42.38], [-1.19, 7.54, 40.61], [-3.41, 8.05, 39.96], [-2.84, 5.88, 38.48], [-1.18, 7.55, 36.99], [-3.4, 8.06, 36.34], [-1.1, 7.61, 34.49], [-3.43, 8.09, 33.9], [-2.82, 6.36, 32.44], [-1.21, 7.66, 31.12], [-3.13, 7.87, 29.9], [-4.02, 10.17, 46.68], [-6.24, 10.69, 46.06], [-5.61, 8.58, 44.53], [-3.93, 10.26, 43.04], [-6.15, 10.78, 42.38], [-3.92, 10.27, 40.61], [-6.14, 10.79, 39.96], [-5.58, 8.62, 38.48], [-3.91, 10.28, 36.99], [-6.13, 10.8, 36.34], [-3.94, 10.29, 34.67], [-6.12, 10.84, 33.91], [-5.5, 8.76, 32.02], [-3.95, 10.34, 30.71], [-6.31, 11.11, 30.03], [-5.12, 6.34, 46.68], [-7.34, 6.86, 46.06], [-6.7, 4.75, 44.53], [-5.03, 6.44, 43.04], [-7.24, 6.95, 42.38], [-5.02, 6.44, 40.61], [-7.23, 6.96, 39.96], [-6.67, 4.79, 38.48], [-5.0, 6.46, 36.99], [-7.23, 6.97, 36.34], [-5.1, 6.44, 34.49], [-7.34, 6.86, 33.86], [-2.24, 9.65, 32.31], [-4.89, 6.6, 30.71], [-7.23, 7.15, 30.01], [-11.68, 7.99, 46.68], [-8.98, 13.43, 46.06], [-8.35, 11.32, 44.53], [-11.59, 8.08, 43.04], [-8.88, 13.51, 42.38], [-11.58, 8.08, 40.61], [-8.88, 13.52, 39.96], [-8.31, 11.35, 38.48], [-11.57, 8.1, 36.99], [-8.87, 13.53, 36.34], [-11.5, 8.17, 34.59], [-8.82, 13.54, 33.91], [-7.93, 11.73, 32.51], [-11.46, 8.21, 31.14], [-8.56, 13.35, 30.02], [-7.85, 9.08, 46.68], [-10.07, 9.6, 46.06], [-9.44, 7.49, 44.53], [-7.76, 9.17, 43.04], [-9.98, 9.69, 42.38], [-7.75, 9.18, 40.61], [-9.97, 9.69, 39.96], [-9.4, 7.52, 38.48], [-7.74, 9.19, 36.99], [-9.96, 9.7, 36.34], [-7.74, 9.14, 34.46], [-9.92, 9.74, 33.89], [-9.44, 7.11, 32.38], [-7.57, 9.39, 30.79], [-9.76, 9.92, 31.44], [0.35, 0.88, 46.68], [-1.87, 1.39, 46.06], [3.69, 4.21, 44.53], [0.44, 0.97, 43.04], [-1.77, 1.48, 42.38], [0.45, 0.97, 40.61], [-1.77, 1.49, 39.96], [3.72, 4.24, 38.48], [0.46, 0.99, 36.99], [-1.76, 1.5, 36.34], [0.47, 0.95, 34.67], [-1.73, 1.47, 33.9], [3.85, 4.33, 32.01], [0.51, 0.95, 30.72], [-1.98, 1.79, 29.91], [-10.59, 11.81, 46.68], [1.96, 2.49, 46.06], [-12.17, 10.22, 44.53], [-10.49, 11.9, 43.04], [2.06, 2.58, 42.38], [-10.49, 11.91, 40.61], [2.06, 2.58, 39.96], [-12.14, 10.26, 38.48], [-10.47, 11.92, 36.99], [2.07, 2.59, 36.34], [-10.52, 11.92, 34.46], [1.97, 2.48, 33.86], [-12.57, 10.23, 32.37], [-10.29, 12.1, 30.78], [2.24, 2.6, 30.01], [-2.38, 3.61, 46.68], [-4.6, 4.13, 46.06], [0.95, 6.94, 44.53], [-2.29, 3.7, 43.04], [-4.51, 4.22, 42.38], [-2.28, 3.71, 40.61], [-4.5, 4.22, 39.96], [0.99, 6.98, 38.48], [-2.27, 3.72, 36.99], [-4.49, 4.24, 36.34], [-2.2, 3.81, 34.49], [-4.4, 4.29, 33.85], [1.45, 7.03, 32.47], [-2.18, 3.7, 31.13], [-4.46, 4.42, 31.27], [1.44, 4.7, 46.68], [-0.78, 5.22, 46.06], [-0.14, 3.11, 44.53], [1.54, 4.79, 43.04], [-0.68, 5.31, 42.38], [1.55, 4.8, 40.61], [-0.67, 5.32, 39.96], [-0.11, 3.15, 38.48], [1.56, 4.81, 36.99], [-0.66, 5.33, 36.34], [1.54, 4.73, 34.49], [-0.6, 5.42, 33.85], [-0.17, 2.66, 32.31], [1.69, 4.93, 30.71], [-0.48, 5.37, 31.29]], "relaxed_positions_A": [[-9.85, 9.84, 7.08], [-7.38, 12.3, 7.5], [-9.84, 9.84, 9.6], [-12.3, 9.84, 9.64], [-9.84, 7.38, 9.64], [-7.38, 12.31, 11.87], [-9.84, 9.84, 12.19], [-7.38, 12.31, 14.95], [-9.84, 9.84, 15.27], [-7.38, 12.31, 17.5], [-9.84, 7.38, 17.5], [-12.31, 9.84, 17.5], [-9.84, 9.84, 19.74], [-7.38, 12.31, 20.06], [-9.84, 9.84, 22.82], [-7.38, 12.31, 23.14], [-9.84, 9.84, 25.4], [-7.39, 9.85, 25.41], [-9.84, 12.3, 25.4], [-7.44, 12.25, 27.78], [-9.79, 9.9, 28.13], [-4.93, 4.92, 7.08], [-2.46, 7.38, 7.5], [-4.92, 4.92, 9.6], [-2.46, 9.84, 9.64], [0.0, 7.38, 9.64], [-2.46, 7.38, 11.87], [-4.92, 4.92, 12.19], [-2.46, 7.38, 14.95], [-4.92, 4.92, 15.27], [-2.46, 7.38, 17.5], [0.0, 7.38, 17.5], [-2.46, 9.84, 17.5], [-4.92, 4.92, 19.74], [-2.46, 7.38, 20.06], [-4.92, 4.92, 22.82], [-2.46, 7.38, 23.14], [-4.92, 4.92, 25.38], [-2.46, 4.91, 25.41], [-4.93, 7.38, 25.29], [-2.59, 7.46, 27.52], [-4.95, 5.01, 27.99], [-4.93, 9.84, 7.08], [-7.38, 7.38, 7.5], [-4.92, 9.84, 9.6], [-7.38, 9.84, 9.64], [-4.92, 7.38, 9.64], [-7.38, 7.38, 11.87], [-4.92, 9.84, 12.19], [-7.38, 7.38, 14.95], [-4.92, 9.84, 15.27], [-7.38, 7.38, 17.5], [-4.92, 7.38, 17.5], [-7.38, 9.84, 17.5], [-4.92, 9.84, 19.74], [-7.38, 7.38, 20.06], [-4.92, 9.84, 22.82], [-7.38, 7.38, 23.14], [-4.93, 9.85, 25.37], [-7.37, 4.93, 25.29], [-9.87, 7.39, 25.43], [-7.35, 7.3, 27.49], [-4.81, 9.75, 27.85], [-9.85, 14.76, 7.08], [-12.3, 12.3, 7.5], [-9.84, 14.76, 9.6], [2.46, 4.92, 9.64], [-9.84, 12.3, 9.64], [-12.31, 12.31, 11.87], [4.92, 4.92, 12.19], [2.46, 2.46, 14.95], [-9.84, 14.77, 15.27], [2.46, 2.46, 17.5], [-9.84, 12.31, 17.5], [2.46, 4.92, 17.5], [0.0, 0.0, 19.74], [2.46, 2.46, 20.06], [4.92, 4.92, 22.82], [2.46, 2.46, 23.14], [-9.84, 14.76, 25.37], [-12.29, 9.82, 25.43], [0.0, 2.47, 25.3], [2.38, 2.49, 27.49], [4.83, 5.02, 27.85], [-0.0, 4.92, 7.08], [-2.46, 2.46, 7.5], [0.0, 4.92, 9.6], [-2.46, 4.92, 9.64], [0.0, 2.46, 9.64], [-2.46, 2.46, 11.87], [0.0, 4.92, 12.19], [-2.46, 2.46, 14.95], [0.0, 4.92, 15.27], [-2.46, 2.46, 17.5], [0.0, 2.46, 17.5], [-2.46, 4.92, 17.5], [0.0, 4.92, 19.74], [-2.46, 2.46, 20.06], [0.0, 4.92, 22.82], [-2.46, 2.46, 23.14], [-0.0, 4.93, 25.38], [2.46, 4.92, 25.29], [-0.01, 7.39, 25.41], [-2.38, 2.33, 27.52], [0.09, 4.9, 27.99], [-1.31, 7.43, 46.74], [-3.53, 7.95, 46.13], [-2.9, 5.84, 44.59], [-1.22, 7.52, 43.1], [-3.43, 8.04, 42.44], [-1.21, 7.53, 40.67], [-3.43, 8.04, 40.02], [-2.86, 5.87, 38.54], [-1.2, 7.54, 37.05], [-3.42, 8.05, 36.4], [-1.13, 7.6, 34.52], [-3.46, 8.08, 33.97], [-2.89, 6.24, 32.56], [-1.23, 7.62, 31.22], [-3.17, 7.86, 30.01], [-4.04, 10.16, 46.74], [-6.26, 10.68, 46.13], [-5.63, 8.57, 44.59], [-3.95, 10.25, 43.1], [-6.17, 10.77, 42.44], [-3.94, 10.26, 40.67], [-6.16, 10.78, 40.02], [-5.6, 8.61, 38.54], [-3.93, 10.27, 37.05], [-6.15, 10.79, 36.4], [-3.96, 10.27, 34.72], [-6.13, 10.82, 33.98], [-5.52, 8.7, 32.15], [-3.97, 10.31, 30.78], [-6.34, 11.05, 30.16], [-5.14, 6.33, 46.74], [-7.36, 6.85, 46.13], [-6.73, 4.74, 44.59], [-5.05, 6.42, 43.1], [-7.26, 6.94, 42.44], [-5.04, 6.43, 40.67], [-7.26, 6.95, 40.02], [-6.69, 4.78, 38.54], [-5.03, 6.44, 37.05], [-7.25, 6.96, 36.4], [-5.11, 6.43, 34.57], [-7.34, 6.86, 33.92], [-2.19, 9.7, 32.37], [-4.95, 6.54, 30.8], [-7.25, 7.12, 30.07], [-11.7, 7.97, 46.74], [-9.0, 13.41, 46.13], [-8.37, 11.3, 44.59], [-11.61, 8.07, 43.1], [-8.9, 13.5, 42.44], [-11.6, 8.07, 40.67], [-8.9, 13.51, 40.02], [-8.33, 11.34, 38.54], [-11.59, 8.09, 37.05], [-8.89, 13.52, 36.4], [-11.52, 8.15, 34.6], [-8.86, 13.54, 33.98], [-8.05, 11.62, 32.6], [-11.52, 8.16, 31.26], [-8.62, 13.34, 30.16], [-7.87, 9.07, 46.74], [-10.09, 9.59, 46.13], [-9.46, 7.48, 44.59], [-7.78, 9.16, 43.1], [-10.0, 9.68, 42.44], [-7.77, 9.17, 40.67], [-9.99, 9.68, 40.02], [-9.43, 7.51, 38.54], [-7.76, 9.18, 37.05], [-9.98, 9.69, 36.4], [-7.76, 9.14, 34.51], [-9.92, 9.75, 33.94], [-9.41, 7.12, 32.43], [-7.63, 9.32, 30.92], [-9.83, 9.85, 31.43], [0.33, 0.86, 46.74], [-1.89, 1.38, 46.13], [3.67, 4.19, 44.59], [0.42, 0.96, 43.1], [-1.79, 1.47, 42.44], [0.43, 0.96, 40.67], [-1.79, 1.48, 40.02], [3.7, 4.23, 38.54], [0.44, 0.98, 37.05], [-1.78, 1.49, 36.4], [0.44, 0.95, 34.72], [-1.75, 1.45, 33.97], [3.8, 4.31, 32.14], [0.48, 0.94, 30.78], [-1.98, 1.74, 30.01], [-10.61, 11.8, 46.74], [1.94, 2.48, 46.13], [-12.19, 10.21, 44.59], [-10.52, 11.89, 43.1], [2.03, 2.57, 42.44], [-10.51, 11.9, 40.67], [2.04, 2.57, 40.02], [-12.16, 10.25, 38.54], [-10.49, 11.91, 37.05], [2.05, 2.58, 36.4], [-10.54, 11.91, 34.51], [1.95, 2.49, 33.92], [-12.56, 10.26, 32.43], [-10.35, 12.04, 30.91], [2.2, 2.58, 30.07], [-2.4, 3.6, 46.74], [-4.62, 4.12, 46.13], [0.93, 6.93, 44.59], [-2.31, 3.69, 43.1], [-4.53, 4.21, 42.44], [-2.3, 3.7, 40.67], [-4.52, 4.21, 40.02], [0.97, 6.96, 38.54], [-2.29, 3.71, 37.05], [-4.51, 4.22, 36.4], [-2.23, 3.78, 34.52], [-4.42, 4.3, 33.91], [1.33, 6.94, 32.56], [-2.21, 3.68, 31.23], [-4.47, 4.34, 31.23], [1.42, 4.69, 46.74], [-0.8, 5.21, 46.13], [-0.16, 3.1, 44.59], [1.52, 4.78, 43.1], [-0.7, 5.3, 42.44], [1.52, 4.79, 40.67], [-0.69, 5.31, 40.02], [-0.13, 3.14, 38.54], [1.54, 4.8, 37.05], [-0.68, 5.32, 36.4], [1.53, 4.72, 34.57], [-0.61, 5.41, 33.91], [-0.13, 2.72, 32.37], [1.63, 4.89, 30.81], [-0.57, 5.36, 31.23]], "largest_force_eV_per_A": 0.029}, "run_times": ["structure search with the learned potential PET-MAD and D3 (240 atoms): 372 s on 16 vCPUs (AMD EPYC).", "r²SCAN+rVV10 potentials and edges of a bulk crystal in our DFT code, 2 runs (5 to 7 atoms): 6 to 10 s each on 16 vCPUs (AMD EPYC).", "HSE06 band edges of a bulk crystal in our DFT code, 2 runs (5 to 7 atoms): 7 to 9 s each on 16 vCPUs (AMD EPYC).", "r²SCAN+rVV10 relaxation of a slab in our DFT code (240 atoms): 1,989 s on 60 vCPUs (AMD EPYC).", "r²SCAN+rVV10 single point of a slab in our DFT code (240 atoms): 595 s on 60 vCPUs (Intel Xeon).", "r²SCAN+rVV10 relaxation of a slab in our DFT code, 2 runs (105 to 135 atoms): 238 to 418 s each on 16 vCPUs (AMD EPYC).", "r²SCAN+rVV10 single point of a slab in our DFT code, 2 runs (105 to 135 atoms): 142 to 221 s each on 16 vCPUs (Intel Xeon)."]}